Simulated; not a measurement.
{"reaction": "Cu(iPr-amd) + (CH3)2NNH2 → Cu(CH3N(CH3)NH) + HiPr-amd", "what": "Protolysis in the gas: the CH3N(CH3)NH of (CH3)2NNH2 takes the place of iPr-amd on Cu, and that leaves with its H.", "abbreviations": {"HiPr-amd": "N,N'-diisopropylacetamidine, C8H18N2", "iPr-amd": "N,N'-diisopropylacetamidinate, C8H17N2"}, "about": "One reaction of two uncharged molecules in the gas. The first is a precursor for atomic layer or chemical vapour deposition, a fragment of one or the product of its earlier exchanges, and the other a co-reactant, etchant, by-product or radical that it may meet. Such reactions run where doses overlap, and are only analogues of those on a surface. The reaction was listed by rule, so the same pair may react faster in another way, and its molecules may never have been made. Each is taken as a monomer, though some, such as BH3 and many of Al's, dimerise. Formulas show which atoms are joined, and no multiple bonds.", "method": {"program": "PySCF 2.15.1, in Gaussian basis sets with density fitting. Elements beyond Kr have scalar-relativistic core potentials, and lighter ones no relativity.", "search": "The learned potential OrbMol-v2 searched each molecule's shapes, conformers and spins. It sought the path from random guesses with the bonds half made, and by drawing the free molecules together, and followed each saddle down on both sides. Isomers of one complex are taken to interconvert freely.", "structures": "The lowest few forms of each molecule and the lowest path's saddles were relaxed in ωB97X-D3(BJ), in def2-TZVP with def2-SVP on C and H. So were that path's intermediates, and the reactants' complex and the deepest one where the potential binds them by over 34 kJ/mol, in one whole spin. That functional also gave the harmonic vibrations (by finite differences), the dipoles, the Mayer bond orders and the Hirshfeld charges, whose free atoms are spherical, spin-restricted Hartree–Fock ones.", "energies": "Single points on those structures in def2-TZVPD, with no counterpoise correction. ωB97M-V is the main method, and each molecule has the spin that is lowest in it. Open shells are unrestricted, and so is a singlet saddle, pair's complex or molecule with a partly filled d shell, where ωB97X-D3(BJ) finds that lower. Those states were tested for stability only in that functional, from which the others start. The d⁰ molecules of Cr, Ru and Os were tested too, unless a doubt says otherwise, but are taken as open shells only where all four functionals prefer that by 8 kJ/mol or more, since exact exchange favours it. Other singlet molecules are restricted and untested. r²SCAN has no exact exchange, and usually puts barriers too low. Spin–orbit coupling is left out, but for the levels of free O, OH and halogen atoms, which are from separate first-order PBE0 runs in our DFT code.", "thermal_terms": "Ideal gases at 1 bar, of rigid rotors with unscaled harmonic vibrations, each in one conformer. The entropy of modes under about 100 cm⁻¹ is damped by Grimme's formula. All the methods share these terms.", "rates": "Transition-state theory from the free reactants over each saddle, with Eckart's tunnelling. That is in series with their meeting, as hard spheres 5 Å across, and with the products' parting, by detailed balance with such a meeting (or for a single product, with its falling apart at kT/h). They're forward rates, in the limit of high pressure, with any complex in a steady state. An error of 10 kJ/mol changes one eightfold at 300 °C. The shared entropies' error can be tenfold too, and isn't in the spread."}, "known_errors": ["Against measurements on small molecules, ωB97M-V missed three of our five marks. Its reaction enthalpies are off by 7 kJ/mol on average (8%) in 27 cases with no transition metal, which passed, and by 20 (24%) in 14 with one, which missed. Its 16 rates of abstraction are off threefold on average, which passed. Its 12 other rates are off twentyfold, and their changes between like cases by 106%, which missed. The worst are its only two of transition metals: Ti(NMe2)4 with NH3 is ten million times too slow, for no known reason, and Fe(CO)4 with H2, which changes spin, 20,000 times too fast. Its 20 activation energies are off by 7 kJ/mol (42%), which missed. In that order CCSD(T), which lacks that Ti case, is off by 6%, 16%, elevenfold, eightfold and 21%. Four more cases have no calculated rate. Nearly all the rates are of silanes and germanes, and none is of Mo, W, Ru, Rh or Ir, nor of an exchange between centres, a silylation, an addition to an oxo or a transfer of O.", "In 47 random cases with a rate, most of them small, a separate search from other random starts gave one over ten times higher in 1 (2%), by 300,000 times, and over ten times lower in 2.", "DFT refines only the potential's lowest saddle for a stage, unless that fails. "], "molecules": {"Cu(iPr-amd)": {"spin": "singlet", "reacting_bonds": ["Cu–N 2.02 Å, order 0.49; summed over that group's 2 donor atoms, 0.97"], "charges_e": ["Cu +0.36"], "dipole_D": 0.46, "symmetry_number": 2}, "(CH3)2NNH2": {"spin": "singlet", "reacting_bonds": ["H–N 1.01 Å, order 0.99"], "dipole_D": 1.7, "symmetry_number": 1}, "Cu(CH3N(CH3)NH)": {"spin": "singlet", "reacting_bonds": ["Cu–N 1.88 Å, order 0.96; summed over that group's 2 donor atoms, 1.05"], "charges_e": ["Cu +0.27"], "dipole_D": 2.84, "symmetry_number": 1}, "HiPr-amd": {"spin": "singlet", "reacting_bonds": ["H–N 1.01 Å, order 0.98"], "dipole_D": 2.27, "symmetry_number": 1}}, "reaction_enthalpy_at_298_K_kJ_mol": {"ωB97M-V": 51.6, "PW6B95-D3(BJ)": 37.2, "PBE0-D3(BJ)": 36.4, "r²SCAN-D4": 20.6, "range": "31.0 kJ/mol, 85% of their mean size", "signs": "agree"}, "of_which_zero_point_kJ_mol": 0.7, "reaction_entropy_at_298_K_J_mol_K": 10.6, "ωB97M-V_reaction_free_energy_at_1_bar_kJ_mol": {"100 °C": 47.5, "200 °C": 46.1, "300 °C": 44.7, "400 °C": 43.3}, "paths": [{"whole_spin": "singlet", "tries": 104, "path": "The lowest found. A lower one may exist.", "stages": [{"saddle_between": "the reactants' complex and the products' complex, by descents on the potential, whose saddle is like this one", "imaginary_mode_cm-1": "1344i", "enthalpy_over_the_free_reactants_at_298_K_kJ_mol": {"ωB97M-V": -81.4, "PW6B95-D3(BJ)": -78.0, "PBE0-D3(BJ)": -95.3, "r²SCAN-D4": -114.7, "range": "36.7 kJ/mol, 40% of their mean size", "signs": "agree"}, "of_which_zero_point_kJ_mol": -3.8, "entropy_at_298_K_J_mol_K": -201.5, "parting": ["Cu–N 1.92 Å, order 0.58; summed over that group's 2 donor atoms, 0.60", "H–N 1.32 Å, order 0.56"], "forming": ["Cu–N 1.94 Å, order 0.65; summed over that group's 2 donor atoms, 0.68", "H–N 1.30 Å, order 0.45"], "charge_on_the_first_reactants_atoms_e": 0.09, "structure_Å": "Cu 0.00 0.00 0.00; C -3.13 -1.52 -2.30; H -2.99 -2.15 -3.18; H -3.79 -2.05 -1.60; H -3.64 -0.60 -2.61; C -1.81 -1.18 -1.62; N -0.68 -1.80 -1.97; C -0.62 -2.86 -2.97; H -1.22 -2.60 -3.86; C 0.83 -3.00 -3.44; H 1.19 -2.05 -3.87; H 0.92 -3.78 -4.21; H 1.49 -3.26 -2.60; C -1.13 -4.20 -2.42; H -2.18 -4.12 -2.08; H -1.08 -4.99 -3.19; H -0.52 -4.52 -1.56; N -1.79 -0.27 -0.65; C -2.98 0.47 -0.25; H -3.89 -0.12 -0.43; C -2.90 0.74 1.25; H -3.78 1.30 1.61; H -2.00 1.34 1.48; H -2.83 -0.20 1.81; C -3.08 1.78 -1.03; H -3.97 2.37 -0.73; H -2.19 2.40 -0.85; H -3.15 1.60 -2.12; C 3.17 -1.27 0.88; H 3.86 -0.64 0.30; H 3.76 -2.01 1.45; H 2.61 -0.62 1.59; N 2.26 -1.96 -0.02; C 1.34 -2.80 0.73; H 0.71 -2.19 1.42; H 0.67 -3.33 0.05; H 1.90 -3.53 1.32; N 1.48 -1.00 -0.75; H 2.11 -0.57 -1.41; H 0.45 -1.50 -1.41"}], "lowest_complexes_found": [{"what": "the reactants' complex", "enthalpy_over_the_free_reactants_at_298_K_kJ_mol": {"ωB97M-V": -129.7, "PW6B95-D3(BJ)": -123.4, "PBE0-D3(BJ)": -131.2, "r²SCAN-D4": -152.3, "range": "28.9 kJ/mol, 22% of their mean size", "signs": "agree"}, "entropy_at_298_K_J_mol_K": -189.5, "parting": ["Cu–N 1.88 Å, order 0.72; summed over that group's 2 donor atoms, 0.79", "H–N 1.02 Å, order 0.97"], "forming": ["Cu–N 1.97 Å, order 0.49", "H–N 2.44 Å, order 0.04"], "charge_on_the_first_reactants_atoms_e": -0.15}]}], "rates": {"°C": [100, 200, 300, 400], "log10_rate_constant_cm3_per_molecule_and_s": {"ωB97M-V": [-16.2, -14.6, -13.6, -12.8], "PW6B95-D3(BJ)": [-14.2, -13.0, -12.2, -11.7], "PBE0-D3(BJ)": [-14.1, -12.9, -12.2, -11.6], "r²SCAN-D4": [-11.9, -11.2, -10.7, -10.4], "range": [4.3, 3.4, 2.9, 2.4]}, "ωB97M-V_log10_chance_per_collision": [-6.7, -5.2, -4.2, -3.4], "ωB97M-V_limited_at_300_°C_by": "the products' parting, so this is only a ceiling, and the need to line up can make the real rate far lower", "ωB97M-V_tunnelling_factor_at_the_highest_saddle": [1.0, 1.0, 1.0, 1.0]}, "doubts": ["Some of these results are doubtful; see the notes after them."], "notes_on_the_results": {"doubts": ["Its highest saddle lies below the free reactants in electronic energy, where transition-state theory overstates the rate. No barrier was sought on the way into the complex before it."]}, "run_times": ["search over shapes, conformers and spins, with the learned potential OrbMol-v2, 2 runs (28 atoms): 116 to 158 s each on 16 vCPUs (AMD EPYC).", "ωB97X-D3(BJ) relaxations and vibrations, and single points in four functionals, in PySCF (28 atoms): 2,602 s on 16 vCPUs (AMD EPYC).", "search over shapes, conformers and spins, with the learned potential OrbMol-v2, 2 runs (12 atoms): 20 to 38 s each on 4 vCPUs (AMD EPYC, Intel Xeon).", "ωB97X-D3(BJ) relaxations and vibrations, and single points in four functionals, in PySCF (12 atoms): 291 s on 4 vCPUs (AMD EPYC).", "ωB97X-D3(BJ) relaxations and vibrations, and single points in four functionals, in PySCF, 2 runs (12 to 28 atoms): 410 to 2,157 s each on 8 vCPUs (AMD EPYC, Intel Xeon).", "search for a reaction's path, with the learned potential OrbMol-v2 (40 atoms): 2,991 s on 16 vCPUs (AMD EPYC).", "ωB97X-D3(BJ) saddle search and vibrations, and single points in four functionals, in PySCF (40 atoms): 3,322 s on 32 vCPUs (AMD EPYC).", "ωB97X-D3(BJ) relaxation of a complex, its vibrations, and single points in four functionals, in PySCF (40 atoms): 5,101 s on 32 vCPUs (AMD EPYC)."]}